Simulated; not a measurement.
{"formula": "ScCmSe3", "space_group": "Cmcm", "property": "effective masses", "method": {"name": "r²SCAN without spin–orbit coupling or phonons, as the bare bands' conductivity masses, averaged over each edge's carriers at 300 K", "program": "The DFT code and BoltzTraP2 26.3.1", "known_error": "We have no test on magnets or on f bands, whose masses depend strongly on the functional."}, "notes": ["A carrier's mass is the harmonic mean over directions.", "The distance to the next band is the least at one k-point, among the states within 0.1 eV of the edge.", "The moments are held in their order, which a real crystal may have lost at 300 K. Another order, even of nearly the same energy, can halve or double a heavy mass.", "In reality an actinide's 5f bands are much changed by spin–orbit coupling and by correlation, which are left out, so the figures for any edge that is made of them are only a rough guide.", "The remaining notes are on the crystal's structure and ground state.", "Nearly all the compounds of Cm from which the hull is built are copies of like elements' compounds, so a missing competing phase is likelier than usual.", "r²SCAN can choose the wrong magnetic order, or give one to a crystal that really has none."], "caution": "Some of these results are doubtful; see the notes after them.", "structure": {"cell": {"a": 3.929, "b": 12.731, "c": 9.706}, "sites": [["Sc", "4a", 0, 0, 0], ["Cm", "4c", 0, 0.2525, 0.25], ["Se", "4c", 0, 0.9184, 0.25], ["Se", "8f", 0, 0.3587, 0.5598]], "relaxed_in": "r²SCAN", "starting_structure": "a guess, made by putting other elements into another crystal's structure, with its cell estimated from like compounds, by learned potentials and a fit to DFT's volumes"}, "values": {"electron_mass_mₑ": 0.62, "electron_masses_by_direction_mₑ": {"along a": 0.41, "along c": 0.84, "along b": 0.85}, "electron_density_of_states_mass_mₑ": 0.65, "effective_density_of_conduction_states_at_300_K_per_cm3": 1.3e+19, "distance_to_the_next_conduction_band_of_its_spin_eV": 0.34, "hole_mass_mₑ": 0.51, "hole_masses_by_direction_mₑ": {"along c": 0.26, "along a": 0.94, "along b": 1.1}, "hole_density_of_states_mass_mₑ": 0.59, "effective_density_of_valence_states_at_300_K_per_cm3": 1.2e+19, "distance_to_the_next_valence_band_of_its_spin_eV": 0.21}, "ground_state": {"method": "r²SCAN", "program": "dft", "energy_above_hull_meV_per_atom": 0, "magnetic_order": "antiferromagnetic", "kind_of_order_is_decided_in_this_method": false}, "notes_on_the_results": {"notes": ["The gap of these bands, 0.56 eV, is well under HSE06's, 0.93, so a light band's mass is probably too light.", "The magnetic cell is twice as large as the crystal's primitive cell. That folds the bands, so the next band can be the same one, brought from another wavevector.", "The remaining notes are on the crystal's structure and ground state.", "The magnetic order is undecided, since the lowest states are too close to rank with confidence.", "The gap depends on the order: in r²SCAN and on the same k-points, another state, with a net moment of 7.0 μB per formula unit, has a gap that is 0.09 eV narrower.", "The ground state's band edges weren't searched for again with spin–orbit coupling, so its gap with that may be too wide.", "At its size, the gap in r²SCAN is typically 20 to 40% too narrow, by our tests, and can be under half the real one."]}, "run_times": {"this_property": ["r²SCAN single point with band energies, 6 runs (20 atoms, 80 k-points, spin-polarised): from 89 s (bands at 32 k-points) to 6.0 min (bands at 320 k-points) on 16 vCPUs (Intel Xeon), summing to 22 min.", "BoltzTraP2, band interpolation and Boltzmann transport (20 atoms, 12 bands, 350 irreducible k-points): 11 s on 4 vCPUs (AMD EPYC).", "Together these used 5.9 vCPU-hours."]}}